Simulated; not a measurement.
{"material": "I4/mmm Ca₄P₂O(101) on R3c Ag₃AsS₃(11-20)", "family": "junctions of semiconductors and insulators", "design": {"substrate": "Ag3AsS3", "film": "Ca4P2O", "fit": 1}, "method": "One abrupt interface between two stoichiometric slabs in vacuum, at 0 K, with the film strained to the substrate. Indices are on the axes of each space group's standard setting. Each crystal was relaxed beforehand in r²SCAN+rVV10 in VASP. The learned potential PET-MAD ranked its faces and endings, and with D3 chose the arrangement, and but for magnetic metals and some other magnets set the film's thinning and inner displacements and each slab's far face, which DFT holds as they are. r²SCAN+rVV10 in our DFT code (PAW, 480 eV, dipole correction) relaxed up to 6 Å on each side of the interface, and the same atoms of each slab alone, for up to three pairs of endings. The values are those of the pair with the highest work of separation less the cost of its two cuts, which is the potential's less what the bare slabs gain in DFT. Band edges are those of the unstrained bulk crystals in HSE06, plus any spin–orbit shift from r²SCAN in VASP, lined up by the atoms' potentials in each slab's middle, and followed to the interface along any field there.", "check_against_measurements": {"summary": "The valence offsets were compared with published measurements on 103 pairs, whatever face was measured, and the conduction offsets on 40, many of them derived from measured gaps. They were 0.91 and 0.93 eV off (root mean square). Half of the valence offsets were within 0.38 eV, but 19 missed by over 1 eV, and the worst by 3.9 eV. Sorted afterwards, those with a face that is said to be made neutral by a partly filled plane, or with a warning of a field, did no better than predicting no change, and those with a gap of over 6 eV were about 1.2 eV off. The work and the dipole are unchecked. About a fifth of the library was added after this comparison: most of its magnets, ordered alloys and semimetals, every crystal of over 24 atoms, and those with Pr, Nd or a noble gas.", "properties": {"valence offset": {"bar": "missed, with a mean error in a change of 0.92 eV, against a bar of 0.35 and 1.76 for predicting no change", "least_change_taken_as_resolved": "0.95 eV"}, "conduction offset": {"bar": "missed, with a mean error in a change of 0.70 eV, against a bar of 0.35 and 1.42 for predicting no change", "least_change_taken_as_resolved": "0.95 eV"}}}, "known_limit": "Our DFT code often warns that a k-mesh, which is shifted off Γ, lacks the crystal's symmetry. For 107 bulk crystals with that warning, the HSE06 gaps were within 0.1 eV of VASP's. Its effect on the slabs is untested.", "warnings": ["Nothing tests how far the two crystals would react in time, or whether this interface could be grown. Other faces, endings or oxygen contents can give very different values."], "caution": "Some of these results are doubtful; see the notes after them.", "substrate": {"formula": "Ag3AsS3", "space_group": "R3c", "lattice_lengths_A": [10.714, 10.714, 8.835], "face": "(11-20)", "cells_in_the_ending": 1, "outer_planes_before_relaxing": "Ag, AgS₂ at 0.7 Å, Ag at 1.4 Å, As₂S₂ at 2.5 Å", "on_the_relaxed_bare_face": "each element's outermost atom lies at a depth of 0.0 Å for S, 0.6 Å for Ag and 1.8 Å for As", "hse06_gap_eV": 1.78, "r2scan_rvv10_gap_without_spin_orbit_coupling_eV": 1.21, "spin_orbit_coupling_included": true, "bare_ionisation_energy_eV": 5.5, "bare_electron_affinity_eV": 3.72}, "film": {"formula": "Ca4P2O", "space_group": "I4/mmm", "lattice_lengths_A": [4.483, 4.483, 15.008], "face": "(101)", "cells_in_the_ending": 1, "outer_planes_before_relaxing": "Ca, P at 0.8 Å, Ca at 1.4 Å, P at 2.0 Å", "on_the_relaxed_bare_face": "each element's outermost atom lies at a depth of 0.0 Å for Ca, 0.5 Å for P and 2.8 Å for O", "note": "The lattice lengths are the unstrained crystal's, and the bare levels the strained film's.", "hse06_gap_eV": 2.04, "r2scan_rvv10_gap_without_spin_orbit_coupling_eV": 1.58, "spin_orbit_coupling_included": false, "bare_ionisation_energy_eV": 3.48, "bare_electron_affinity_eV": 1.45}, "fit": "3 cells of Ca₄P₂O(101) on 2 of Ag₃AsS₃(11-20), with [11-1] along [1-102], in 109.3 Å² and 245 atoms; the film is strained by +5.0% and −1.2% in the plane and −0.8% along its normal", "values": {"valence_offset_eV": 0.15, "conduction_offset_eV": 0.41, "work_of_separation_J_per_m2": 1.35, "shortest_distance_across_A": 2.49, "interface_dipole_eV": -1.87, "alignment": "between types I and II, as the two valence edges are nearly level"}, "standard_errors": {"work_of_separation_J_per_m2": 0.02, "valence_offset_eV": 0.19, "conduction_offset_eV": 0.19, "interface_dipole_eV": 0.07, "shortest_distance_across_A": 0.03}, "definitions": {"valence_offset_eV": "The film's valence edge less the substrate's.", "conduction_offset_eV": "The film's conduction edge less the substrate's.", "work_of_separation_J_per_m2": "The energy to part the interface into two relaxed slabs, with the film still strained.", "shortest_distance_across_A": "The shortest distance between an atom of the substrate and one of the film.", "interface_dipole_eV": "How far joining raises the film's levels against the substrate's, from where a common vacuum level puts them.", "standard_errors": "Rough allowances for tied endings, a field in a slab, charge in r²SCAN's bands or a semimetal's gap on the k-mesh. They aren't statistical, and leave out the method's own error."}, "search": ["the learned potential PET-MAD, with D3's dispersion, relaxed 32 placings of 2 pairs of endings, and has a work of separation of 1.45 J/m² for this one", "Ag₃AsS₃ ends, before relaxing and in one cell of its face, in Ag, AgS₂ at 0.7 Å, Ag at 1.4 Å, As₂S₂ at 2.5 Å", "Ca₄P₂O ends, before relaxing and in one cell of its face, in Ca, P at 0.8 Å, Ca at 1.4 Å, P at 2.0 Å"], "other_endings": ["in the same DFT with Ca₄P₂O ending in CaO, Ca at 0.7 Å, P at 1.6 Å, Ca at 2.1 Å, which ranks 0.03 J/m² behind: valence offset +0.53 eV, conduction offset +0.79 eV, dipole −2.01 eV and work of separation 1.32 J/m², with a bare ionisation energy of 2.96 eV for Ca₄P₂O and O–Ag nearest across (its joined cell's furthest atom, of Ag, moved 3.11 Å; less sure, for a rearranged joined cell and the start of a reaction or of mixing)", "another pair of endings ties with the first, in this ranking or in the potential's alone, so its values could have come first"], "bonding": "shortest distance across 2.49 Å (P–Ag, the film's atom first); contacts within 1.17 times their covalent radii and 0.7 Å of both atoms' shortest: P–Ag 6.4 per nm² at 2.49–2.66 Å, Ca–S 7.3 per nm² at 2.68–3.17 Å, Ca–Ag 8.2 per nm² at 2.98–3.40 Å, Ca–As 0.9 per nm² at 3.38 Å", "structure": {"cell_A": [[-3.053, 7.977, 0.0], [-10.649, -7.977, 0.0], [0.0, 0.0, 60.48]], "symbols": "Ag Ag S S Ag S As As S Ag S S Ag Ag Ag Ag S S Ag S As As S Ag S S Ag Ag Ag Ag S S Ag S As As S Ag S S Ag Ag Ag Ag S S Ag S As As S Ag S S Ag Ag Ag Ag S S Ag S As As S Ag S S Ag Ag Ag Ag S S Ag S As As S Ag S S Ag Ag Ag Ag S S Ag S As As S Ag S S Ag Ag Ag Ag S S Ag S As As S Ag S S Ag Ag Ag Ag S S Ag S As As S Ag S S Ag Ag Ag Ag S S Ag S As As S Ag S S Ag Ag Ca O Ca P Ca P Ca Ca O Ca P Ca P Ca Ca O Ca P Ca P Ca Ca O Ca P Ca P Ca Ca O Ca P Ca P Ca Ca O Ca P Ca P Ca Ca O Ca P Ca P Ca Ca O Ca P Ca P Ca Ca O Ca P Ca P Ca Ca O Ca P Ca P Ca Ca O Ca P Ca P Ca Ca O Ca P Ca P Ca Ca O Ca P Ca P Ca Ca O Ca P Ca P Ca Ca O Ca P Ca P Ca", "substrate_atoms": 140, "positions_from_the_learned_potential_A": [[-11.7, -5.18, 7.29], [-4.5, -2.43, 7.49], [-1.04, 0.23, 7.2], [-5.83, 4.06, 6.72], [-3.12, -0.14, 8.44], [-3.26, 2.91, 8.64], [-6.56, 0.8, 8.9], [-4.66, 4.74, 8.54], [-5.25, -1.05, 9.26], [-8.23, 3.8, 10.03], [-1.17, 0.38, 10.62], [-5.83, 4.21, 10.47], [-3.73, 1.81, 10.8], [-3.44, -1.59, 11.4], [-3.32, 6.38, 11.8], [-6.98, 1.6, 12.41], [-2.38, 4.24, 12.47], [-4.48, 0.35, 12.6], [-4.67, 3.76, 13.19], [-1.69, -0.98, 14.13], [-4.9, -3.1, 14.25], [-3.0, 0.89, 14.25], [-6.64, 3.01, 14.38], [-6.57, -0.22, 15.32], [-2.58, 4.34, 15.91], [-4.28, 0.26, 16.04], [-5.08, 5.59, 16.09], [-5.22, 2.39, 16.71], [-1.79, 2.39, 17.16], [-5.45, -2.39, 17.77], [-0.86, 0.26, 17.83], [-6.01, 4.34, 17.95], [-3.14, -0.22, 18.55], [-3.22, 3.01, 19.48], [-6.43, 0.89, 19.61], [-4.53, 4.87, 19.61], [-5.12, -0.98, 19.74], [-8.09, 3.76, 20.68], [-1.06, 0.35, 21.27], [-5.81, 4.24, 21.4], [-3.55, 1.6, 21.45], [-3.69, -1.59, 22.06], [-3.32, 6.38, 22.52], [-6.98, 1.6, 23.13], [-2.38, 4.24, 23.18], [-4.48, 0.35, 23.31], [-4.67, 3.76, 23.9], [-1.69, -0.98, 24.84], [-4.9, -3.1, 24.97], [-3.0, 0.89, 24.97], [-6.64, 3.01, 25.09], [-6.57, -0.22, 26.03], [-2.58, 4.34, 26.63], [-4.28, 0.26, 26.75], [-5.08, 5.59, 26.81], [-4.99, 2.48, 27.32], [-2.2, 2.79, 28.55], [-5.88, -2.02, 28.3], [-0.99, 0.55, 28.39], [-5.93, 4.26, 28.65], [-3.07, -0.61, 29.01], [-3.1, 2.93, 31.05], [-6.24, 1.0, 30.06], [-4.5, 4.74, 30.43], [-5.09, -0.97, 30.38], [-8.1, 3.87, 30.11], [-1.12, -0.35, 31.85], [-6.19, 4.35, 31.87], [-3.52, 0.58, 32.07], [-5.07, -1.86, 32.91], [-7.91, 2.79, 7.29], [-11.35, -2.43, 7.49], [-7.89, 0.23, 7.2], [-9.63, -3.91, 6.72], [-9.97, -0.14, 8.44], [-7.06, -5.06, 8.64], [-10.35, -7.17, 8.9], [-8.46, -3.24, 8.54], [-12.1, -1.05, 9.26], [-12.03, -4.18, 10.03], [-8.02, 0.38, 10.62], [-9.63, -3.77, 10.47], [-10.58, 1.81, 10.8], [-10.29, -1.59, 11.4], [-7.11, -1.59, 11.8], [-10.77, -6.38, 12.41], [-6.18, -3.73, 12.47], [-11.33, 0.35, 12.6], [-8.47, -4.21, 13.19], [-8.54, -0.98, 14.13], [-11.75, -3.1, 14.25], [-9.85, 0.89, 14.25], [-10.44, -4.97, 14.38], [-13.42, -0.22, 15.32], [-6.38, -3.64, 15.91], [-11.13, 0.26, 16.04], [-8.87, -2.39, 16.09], [-9.01, -5.58, 16.71], [-8.64, 2.39, 17.16], [-12.3, -2.39, 17.77], [-7.71, 0.26, 17.83], [-9.81, -3.64, 17.95], [-9.99, -0.22, 18.55], [-7.01, -4.97, 19.48], [-10.23, -7.09, 19.61], [-8.33, -3.1, 19.61], [-11.97, -0.98, 19.74], [-11.89, -4.21, 20.68], [-7.91, 0.35, 21.27], [-9.61, -3.73, 21.4], [-10.4, 1.6, 21.45], [-10.54, -1.59, 22.06], [-7.11, -1.59, 22.52], [-10.77, -6.38, 23.13], [-6.18, -3.73, 23.18], [-11.33, 0.35, 23.31], [-8.47, -4.21, 23.9], [-8.54, -0.98, 24.84], [-11.75, -3.1, 24.97], [-9.85, 0.89, 24.97], [-10.44, -4.97, 25.09], [-13.42, -0.22, 26.03], [-6.38, -3.64, 26.63], [-11.13, 0.26, 26.75], [-8.87, -2.39, 26.81], [-9.04, -5.57, 27.39], [-8.33, 2.36, 27.54], [-12.27, -2.17, 28.48], [-7.84, 0.25, 28.62], [-9.85, -3.65, 28.65], [-10.24, 1.05, 29.29], [-7.28, -4.86, 30.85], [-10.63, -7.07, 30.37], [-8.36, -2.9, 30.18], [-11.92, -0.49, 30.37], [-11.31, -4.79, 32.01], [-7.4, 0.95, 31.97], [-10.0, -2.5, 31.69], [-8.45, -4.63, 33.13], [-9.38, -0.29, 32.73], [-11.57, -0.46, 53.76], [-2.34, 5.71, 53.65], [-11.8, -3.87, 52.56], [-10.07, -6.35, 52.08], [-3.13, 6.78, 51.72], [-10.66, -1.7, 51.0], [-1.86, 1.26, 50.2], [-12.24, 0.46, 49.49], [-3.34, 7.07, 49.49], [-12.51, -2.94, 48.77], [-10.84, -5.28, 47.98], [-0.74, -0.27, 47.38], [-11.44, -0.59, 46.78], [-2.67, 2.39, 45.99], [-10.01, -6.38, 45.25], [-1.14, 0.27, 45.25], [-2.66, 6.12, 44.51], [-11.63, -4.19, 43.72], [-1.53, 0.82, 43.12], [-12.23, 0.5, 42.52], [-3.46, 3.48, 41.73], [-10.8, -5.29, 40.99], [-1.93, 1.36, 40.99], [-3.45, 7.21, 40.24], [-12.42, -3.1, 39.46], [-2.32, 1.91, 38.86], [-9.94, -6.43, 38.31], [-11.32, -0.87, 37.42], [-11.59, -4.21, 36.73], [-2.62, 2.32, 36.62], [-1.14, 0.34, 36.19], [-2.49, 5.9, 35.29], [-3.0, 2.71, 34.31], [-10.56, -5.51, 34.34], [-12.46, 0.05, 33.34], [-8.02, 2.2, 53.76], [-9.44, 0.39, 53.65], [-8.25, -1.21, 52.56], [-6.52, -3.69, 52.08], [-10.23, 1.47, 51.72], [-7.11, 0.96, 51.0], [-8.96, -4.06, 50.2], [-8.69, 3.12, 49.49], [-10.44, 1.76, 49.49], [-8.96, -0.28, 48.77], [-7.29, -2.62, 47.98], [-7.84, -5.59, 47.38], [-7.89, 2.07, 46.78], [-9.77, -2.92, 45.99], [-6.46, -3.72, 45.25], [-8.24, -5.05, 45.25], [-9.76, 0.8, 44.51], [-8.08, -1.53, 43.72], [-8.63, -4.5, 43.12], [-8.68, 3.16, 42.52], [-10.56, -1.83, 41.73], [-7.25, -2.63, 40.99], [-9.03, -3.96, 40.99], [-10.55, 1.89, 40.24], [-8.87, -0.44, 39.46], [-9.42, -3.41, 38.86], [-6.42, -3.78, 38.34], [-7.69, 1.83, 37.47], [-8.05, -1.54, 36.7], [-9.88, -2.78, 36.73], [-8.14, -5.13, 36.14], [-9.65, 0.57, 35.09], [-10.18, -2.56, 34.47], [-6.96, -2.86, 34.36], [-8.33, 3.01, 33.47], [-4.47, 4.86, 53.76], [-5.89, 3.05, 53.65], [-4.7, 1.44, 52.56], [-2.97, -1.03, 52.08], [-6.68, 4.12, 51.72], [-3.56, 3.62, 51.0], [-5.41, -1.4, 50.2], [-5.14, 5.78, 49.49], [-6.89, 4.41, 49.49], [-5.41, 2.37, 48.77], [-3.74, 0.04, 47.98], [-4.29, -2.93, 47.38], [-4.34, 4.73, 46.78], [-6.22, -0.26, 45.99], [-2.91, -1.06, 45.25], [-4.69, -2.39, 45.25], [-6.21, 3.46, 44.51], [-4.53, 1.13, 43.72], [-5.08, -1.84, 43.12], [-5.13, 5.82, 42.52], [-7.01, 0.82, 41.73], [-3.7, 0.03, 40.99], [-5.48, -1.3, 40.99], [-7.0, 4.55, 40.24], [-5.32, 2.22, 39.46], [-5.87, -0.75, 38.86], [-2.86, -1.11, 38.34], [-4.23, 4.53, 37.45], [-4.51, 1.15, 36.77], [-6.39, -0.07, 36.77], [-4.68, -2.47, 36.19], [-6.01, 3.3, 35.41], [-6.54, 0.22, 34.47], [-3.67, -0.21, 34.45], [-4.93, 5.72, 33.81]], "relaxed_positions_A": [[-11.7, -5.18, 7.29], [-4.5, -2.43, 7.49], [-1.04, 0.23, 7.2], [-5.83, 4.06, 6.72], [-3.12, -0.14, 8.44], [-3.26, 2.91, 8.64], [-6.56, 0.8, 8.9], [-4.66, 4.74, 8.54], [-5.25, -1.05, 9.26], [-8.23, 3.8, 10.03], [-1.17, 0.38, 10.62], [-5.83, 4.21, 10.47], [-3.73, 1.81, 10.8], [-3.44, -1.59, 11.4], [-3.32, 6.38, 11.8], [-6.98, 1.6, 12.41], [-2.38, 4.24, 12.47], [-4.48, 0.35, 12.6], [-4.67, 3.76, 13.19], [-1.69, -0.98, 14.13], [-4.9, -3.1, 14.25], [-3.0, 0.89, 14.25], [-6.64, 3.01, 14.38], [-6.57, -0.22, 15.32], [-2.58, 4.34, 15.91], [-4.28, 0.26, 16.04], [-5.08, 5.59, 16.09], [-5.22, 2.39, 16.71], [-1.79, 2.39, 17.16], [-5.45, -2.39, 17.77], [-0.86, 0.26, 17.83], [-6.01, 4.34, 17.95], [-3.14, -0.22, 18.55], [-3.22, 3.01, 19.48], [-6.43, 0.89, 19.61], [-4.53, 4.87, 19.61], [-5.12, -0.98, 19.74], [-8.09, 3.76, 20.68], [-1.06, 0.35, 21.27], [-5.81, 4.24, 21.4], [-3.55, 1.6, 21.45], [-3.69, -1.59, 22.06], [-3.32, 6.38, 22.52], [-6.98, 1.6, 23.13], [-2.38, 4.24, 23.18], [-4.48, 0.35, 23.31], [-4.67, 3.76, 23.9], [-1.69, -0.98, 24.84], [-4.9, -3.1, 24.97], [-3.0, 0.89, 24.97], [-6.64, 3.01, 25.09], [-6.57, -0.22, 26.03], [-2.58, 4.34, 26.63], [-4.28, 0.26, 26.75], [-5.08, 5.59, 26.81], [-4.98, 2.48, 27.33], [-2.18, 2.77, 28.55], [-5.78, -2.08, 28.32], [-0.97, 0.53, 28.37], [-5.92, 4.27, 28.65], [-3.05, -0.58, 29.04], [-3.09, 2.89, 30.96], [-6.22, 1.01, 30.06], [-4.42, 4.73, 30.4], [-5.09, -0.97, 30.37], [-8.08, 3.89, 30.26], [-1.1, -0.36, 31.78], [-6.1, 4.35, 31.87], [-3.49, 0.59, 32.1], [-5.07, -1.88, 32.93], [-7.91, 2.79, 7.29], [-11.35, -2.43, 7.49], [-7.89, 0.23, 7.2], [-9.63, -3.91, 6.72], [-9.97, -0.14, 8.44], [-7.06, -5.06, 8.64], [-10.35, -7.17, 8.9], [-8.46, -3.24, 8.54], [-12.1, -1.05, 9.26], [-12.03, -4.18, 10.03], [-8.02, 0.38, 10.62], [-9.63, -3.77, 10.47], [-10.58, 1.81, 10.8], [-10.29, -1.59, 11.4], [-7.11, -1.59, 11.8], [-10.77, -6.38, 12.41], [-6.18, -3.73, 12.47], [-11.33, 0.35, 12.6], [-8.47, -4.21, 13.19], [-8.54, -0.98, 14.13], [-11.75, -3.1, 14.25], [-9.85, 0.89, 14.25], [-10.44, -4.97, 14.38], [-13.42, -0.22, 15.32], [-6.38, -3.64, 15.91], [-11.13, 0.26, 16.04], [-8.87, -2.39, 16.09], [-9.01, -5.58, 16.71], [-8.64, 2.39, 17.16], [-12.3, -2.39, 17.77], [-7.71, 0.26, 17.83], [-9.81, -3.64, 17.95], [-9.99, -0.22, 18.55], [-7.01, -4.97, 19.48], [-10.23, -7.09, 19.61], [-8.33, -3.1, 19.61], [-11.97, -0.98, 19.74], [-11.89, -4.21, 20.68], [-7.91, 0.35, 21.27], [-9.61, -3.73, 21.4], [-10.4, 1.6, 21.45], [-10.54, -1.59, 22.06], [-7.11, -1.59, 22.52], [-10.77, -6.38, 23.13], [-6.18, -3.73, 23.18], [-11.33, 0.35, 23.31], [-8.47, -4.21, 23.9], [-8.54, -0.98, 24.84], [-11.75, -3.1, 24.97], [-9.85, 0.89, 24.97], [-10.44, -4.97, 25.09], [-13.42, -0.22, 26.03], [-6.38, -3.64, 26.63], [-11.13, 0.26, 26.75], [-8.87, -2.39, 26.81], [-8.99, -5.58, 27.45], [-8.33, 2.43, 27.65], [-12.29, -2.19, 28.48], [-7.8, 0.27, 28.59], [-9.83, -3.64, 28.64], [-10.18, 1.04, 29.34], [-7.3, -4.86, 30.87], [-10.59, -7.07, 30.35], [-8.36, -2.89, 30.22], [-11.9, -0.51, 30.32], [-11.37, -4.84, 32.06], [-7.44, 0.96, 31.93], [-10.01, -2.54, 31.7], [-8.48, -4.64, 33.19], [-9.38, -0.33, 32.73], [-11.58, -0.47, 53.8], [-2.35, 5.7, 53.69], [-11.82, -3.88, 52.6], [-10.08, -6.35, 52.12], [-3.15, 6.78, 51.76], [-10.67, -1.7, 51.04], [-1.87, 1.25, 50.24], [-12.26, 0.46, 49.52], [-3.35, 7.07, 49.52], [-12.53, -2.95, 48.81], [-10.85, -5.28, 48.02], [-0.75, -0.28, 47.42], [-11.45, -0.59, 46.81], [-2.68, 2.39, 46.03], [-10.02, -6.38, 45.29], [-1.15, 0.27, 45.29], [-2.67, 6.12, 44.54], [-11.64, -4.19, 43.76], [-1.54, 0.81, 43.16], [-12.25, 0.5, 42.55], [-3.47, 3.48, 41.77], [-10.81, -5.29, 41.02], [-1.94, 1.36, 41.02], [-3.46, 7.21, 40.28], [-12.43, -3.1, 39.5], [-2.33, 1.9, 38.89], [-9.96, -6.42, 38.34], [-11.33, -0.88, 37.48], [-11.61, -4.22, 36.77], [-2.63, 2.31, 36.65], [-1.16, 0.34, 36.23], [-2.5, 5.89, 35.31], [-3.03, 2.74, 34.39], [-10.59, -5.52, 34.36], [-12.45, 0.06, 33.39], [-8.03, 2.19, 53.8], [-9.45, 0.39, 53.69], [-8.27, -1.22, 52.6], [-6.53, -3.69, 52.12], [-10.25, 1.46, 51.76], [-7.12, 0.96, 51.04], [-8.97, -4.07, 50.24], [-8.71, 3.12, 49.52], [-10.45, 1.75, 49.52], [-8.98, -0.29, 48.81], [-7.3, -2.62, 48.02], [-7.85, -5.6, 47.42], [-7.9, 2.07, 46.81], [-9.78, -2.93, 46.03], [-6.47, -3.72, 45.29], [-8.25, -5.05, 45.29], [-9.77, 0.8, 44.54], [-8.09, -1.53, 43.76], [-8.64, -4.51, 43.16], [-8.7, 3.16, 42.55], [-10.57, -1.84, 41.77], [-7.26, -2.63, 41.02], [-9.04, -3.96, 41.02], [-10.56, 1.89, 40.28], [-8.88, -0.44, 39.5], [-9.43, -3.42, 38.89], [-6.44, -3.78, 38.36], [-7.7, 1.84, 37.52], [-8.06, -1.53, 36.71], [-9.89, -2.8, 36.75], [-8.16, -5.11, 36.19], [-9.66, 0.57, 35.08], [-10.23, -2.57, 34.5], [-6.99, -2.84, 34.34], [-8.36, 3.0, 33.53], [-4.48, 4.85, 53.8], [-5.9, 3.04, 53.69], [-4.72, 1.44, 52.6], [-2.98, -1.04, 52.12], [-6.7, 4.12, 51.76], [-3.57, 3.61, 51.04], [-5.42, -1.41, 50.24], [-5.16, 5.78, 49.52], [-6.9, 4.41, 49.52], [-5.43, 2.37, 48.81], [-3.75, 0.04, 48.02], [-4.3, -2.94, 47.42], [-4.35, 4.73, 46.81], [-6.23, -0.27, 46.03], [-2.92, -1.06, 45.29], [-4.7, -2.39, 45.29], [-6.22, 3.46, 44.54], [-4.54, 1.13, 43.76], [-5.09, -1.85, 43.16], [-5.15, 5.81, 42.55], [-7.02, 0.82, 41.77], [-3.71, 0.03, 41.02], [-5.49, -1.3, 41.02], [-7.01, 4.55, 40.28], [-5.33, 2.22, 39.5], [-5.88, -0.76, 38.89], [-2.89, -1.1, 38.36], [-4.26, 4.54, 37.52], [-4.53, 1.15, 36.8], [-6.4, -0.07, 36.79], [-4.7, -2.47, 36.21], [-6.01, 3.3, 35.42], [-6.54, 0.26, 34.49], [-3.68, -0.2, 34.46], [-4.95, 5.71, 33.87]], "largest_force_eV_per_A": 0.039}, "notes_on_the_results": {"warnings": ["The joined cell has rearranged, moving an atom of Ag in Ag₃AsS₃ by 2.3 Å, and another search could end elsewhere."]}, "run_times": ["structure search with the learned potential PET-MAD and D3 (245 atoms): 804 s on 16 vCPUs (AMD EPYC).", "r²SCAN+rVV10 potentials and edges of a bulk crystal in our DFT code, 2 runs (7 to 14 atoms): 5 to 33 s each on 16 vCPUs (AMD EPYC).", "HSE06 band edges of a bulk crystal in our DFT code, 2 runs (7 to 14 atoms): 6 to 117 s each on 16 vCPUs (AMD EPYC).", "r²SCAN+rVV10 relaxation of a slab in our DFT code, 5 runs (105 to 245 atoms): 80 to 3,289 s each on 16 vCPUs (Intel Xeon).", "r²SCAN+rVV10 single point of a slab in our DFT code, 2 runs (245 atoms): 622 to 762 s each on 60 vCPUs (Intel Xeon).", "r²SCAN+rVV10 single point of a slab in our DFT code, 3 runs (105 to 140 atoms): 92 to 209 s each on 16 vCPUs (Intel Xeon)."]}